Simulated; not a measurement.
{"material": "P-42m AgIn₅Se₈(001) on P-4m2 AlInP₂(100) [zincblende (110)]", "family": "junctions of semiconductors and insulators", "design": {"substrate": "AlInP2", "film": "AgIn5Se8", "fit": 1}, "method": "One abrupt interface between two stoichiometric slabs in vacuum, at 0 K, with the film strained to the substrate. Indices are on the axes of each space group's standard setting. Each crystal was relaxed beforehand in r²SCAN+rVV10 in VASP. The learned potential PET-MAD ranked its faces and endings, and with D3 chose the arrangement, and but for magnetic metals and some other magnets set the film's thinning and inner displacements and each slab's far face, which DFT holds as they are. r²SCAN+rVV10 in our DFT code (PAW, 480 eV, dipole correction) relaxed up to 6 Å on each side of the interface, and the same atoms of each slab alone, for up to three pairs of endings. The values are those of the pair with the highest work of separation less the cost of its two cuts, which is the potential's less what the bare slabs gain in DFT. Band edges are those of the unstrained bulk crystals in HSE06, plus any spin–orbit shift from r²SCAN in VASP, lined up by the atoms' potentials in each slab's middle, and followed to the interface along any field there.", "check_against_measurements": {"summary": "The valence offsets were compared with published measurements on 103 pairs, whatever face was measured, and the conduction offsets on 40, many of them derived from measured gaps. They were 0.91 and 0.93 eV off (root mean square). Half of the valence offsets were within 0.38 eV, but 19 missed by over 1 eV, and the worst by 3.9 eV. Sorted afterwards, those with a face that is said to be made neutral by a partly filled plane, or with a warning of a field, did no better than predicting no change, and those with a gap of over 6 eV were about 1.2 eV off. The work and the dipole are unchecked. About a fifth of the library was added after this comparison: most of its magnets, ordered alloys and semimetals, every crystal of over 24 atoms, and those with Pr, Nd or a noble gas.", "properties": {"valence offset": {"bar": "missed, with a mean error in a change of 0.92 eV, against a bar of 0.35 and 1.76 for predicting no change", "least_change_taken_as_resolved": "0.95 eV"}, "conduction offset": {"bar": "missed, with a mean error in a change of 0.70 eV, against a bar of 0.35 and 1.42 for predicting no change", "least_change_taken_as_resolved": "0.95 eV"}}}, "warnings": ["Under this face, AlInP₂'s ordered cell has planes with unlike shares of In and Al, where a random alloy's are alike. So its bare levels and the values belong to this ordering and ending, and needn't be the alloy's.", "AlInP₂ is a small ordered cell, which stands for a crystal whose mixed atoms are usually disordered. Its gap and band edges may differ from a random one's by a few tenths of an eV.", "Nothing tests how far the two crystals would react in time, or whether this interface could be grown. Other faces, endings or oxygen contents can give very different values."], "caution": "Some of these results are doubtful; see the notes after them.", "substrate": {"formula": "AlInP2", "space_group": "P-4m2", "lattice_lengths_A": [4.0, 4.0, 5.688], "face": "(100)", "cells_in_the_ending": 1, "outer_planes_before_relaxing": "InP, AlP at 2.0 Å", "on_the_relaxed_bare_face": "each element's outermost atom lies at a depth of 0.0 Å for P, 0.6 Å for In and 2.1 Å for Al", "hse06_gap_eV": 2.19, "r2scan_rvv10_gap_without_spin_orbit_coupling_eV": 1.84, "spin_orbit_coupling_included": true, "bare_ionisation_energy_eV": 5.78, "bare_electron_affinity_eV": 3.59}, "film": {"formula": "AgIn5Se8", "space_group": "P-42m", "lattice_lengths_A": [5.809, 5.809, 11.733], "face": "(001)", "cells_in_the_ending": 2, "outer_planes_before_relaxing": "Ag, Se₄ at 1.4 Å, In₄ at 2.9 Å", "on_the_relaxed_bare_face": "each element's outermost atom lies at a depth of 0.0 Å for Ag, 0.1 Å for Se and 1.6 Å for In", "note": "The lattice lengths are the unstrained crystal's, and the bare levels the strained film's.", "hse06_gap_eV": 1.18, "r2scan_rvv10_gap_without_spin_orbit_coupling_eV": 0.64, "spin_orbit_coupling_included": true, "bare_ionisation_energy_eV": 6.03, "bare_electron_affinity_eV": 4.85}, "fit": "2 cells of AgIn₅Se₈(001) on 3 of AlInP₂(100), with [100] along [001], in 68.2 Å² and 116 atoms; the film is strained by +3.3% and −2.1% in the plane and −0.3% along its normal", "values": {"valence_offset_eV": -0.02, "conduction_offset_eV": -1.03, "work_of_separation_J_per_m2": 0.36, "shortest_distance_across_A": 2.43, "interface_dipole_eV": 0.23, "alignment": "between types I and II, as the two valence edges are nearly level"}, "standard_errors": {}, "definitions": {"valence_offset_eV": "The film's valence edge less the substrate's.", "conduction_offset_eV": "The film's conduction edge less the substrate's.", "work_of_separation_J_per_m2": "The energy to part the interface into two relaxed slabs, with the film still strained.", "shortest_distance_across_A": "The shortest distance between an atom of the substrate and one of the film.", "interface_dipole_eV": "How far joining raises the film's levels against the substrate's, from where a common vacuum level puts them."}, "search": ["the learned potential PET-MAD, with D3's dispersion, relaxed 32 placings of 2 pairs of endings, and has a work of separation of 0.35 J/m² for this one", "AlInP₂ ends, before relaxing and in one cell of its face, in InP, AlP at 2.0 Å", "AgIn₅Se₈(001) is made neutral by a partly filled outer plane, and ends, before relaxing and in 2 cells of its face, in Ag, Se₄ at 1.4 Å, In₄ at 2.9 Å", "AlInP₂'s indices are on its ordered cell's axes, and its (100) is the (110) face of its parent zincblende"], "other_endings": ["in the same DFT with AlInP₂ ending in AlP, InP at 2.0 Å, which ranks 0.05 J/m² behind: valence offset +0.39 eV, conduction offset −0.62 eV, dipole +0.47 eV and work of separation 0.31 J/m², with a bare ionisation energy of 5.95 eV for AlInP₂ and Ag–P nearest across (its joined cell's furthest atom, of Al, moved 0.57 Å)"], "bonding": "shortest distance across 2.43 Å (Ag–P, the film's atom first); contacts within 1.17 times their covalent radii and 0.7 Å of both atoms' shortest: Ag–P 1.5 per nm² at 2.43 Å, Se–In 1.5 per nm² at 3.03 Å", "structure": {"cell_A": [[0.0, 5.688, 0.0], [-11.999, 0.0, 0.0], [0.0, 0.0, 56.0]], "symbols": "Al P In P Al P In P Al P In P Al P In P Al P In P Al P In P Al P In P Al P In P Al P In P Al P In P Al P In P Al P In P Al P In P Al P In P Al P In P Ag Se Se Se Se In In In In Se Se Se Se In In Se Se Se Se In In In In Se Se Se Se Ag Ag Se Se Se Se In In In In Se Se Se Se In In Se Se Se Se In In In In Se Se Se Se Ag", "substrate_atoms": 60, "positions_from_the_learned_potential_A": [[-6.0, 2.47, 7.64], [-8.0, 1.45, 6.97], [-8.0, 0.02, 9.09], [-6.0, 4.16, 9.26], [-6.0, 2.83, 11.23], [-8.0, 1.53, 11.18], [-8.0, 0.0, 13.21], [-6.0, 4.14, 13.21], [-6.0, 2.84, 15.21], [-8.0, 1.55, 15.21], [-8.0, 0.0, 17.21], [-6.0, 4.14, 17.21], [-6.0, 2.84, 19.21], [-8.0, 1.55, 19.21], [-8.01, 0.02, 21.24], [-6.01, 4.14, 21.17], [-6.05, 2.88, 23.19], [-8.0, 1.55, 23.28], [-7.95, 5.52, 25.16], [-6.03, 3.95, 25.26], [-2.0, 2.47, 7.64], [-4.0, 1.45, 6.97], [-4.0, 0.02, 9.09], [-2.0, 4.16, 9.26], [-2.0, 2.83, 11.23], [-4.0, 1.53, 11.18], [-4.0, 0.0, 13.21], [-2.0, 4.14, 13.21], [-2.0, 2.84, 15.21], [-4.0, 1.55, 15.21], [-4.0, 0.0, 17.21], [-2.0, 4.14, 17.21], [-2.0, 2.84, 19.21], [-4.0, 1.55, 19.21], [-4.0, 5.68, 21.18], [-1.99, 4.13, 21.2], [-2.0, 2.81, 23.2], [-4.03, 1.57, 23.2], [-4.08, 5.34, 24.79], [-2.03, 4.01, 25.22], [-10.0, 2.47, 7.64], [-0.0, 1.45, 6.97], [-12.0, 0.02, 9.09], [-10.0, 4.16, 9.26], [-10.0, 2.83, 11.23], [-12.0, 1.53, 11.18], [0.0, 0.0, 13.21], [-10.0, 4.14, 13.21], [-10.0, 2.84, 15.21], [0.0, 1.55, 15.21], [0.0, 0.0, 17.21], [-10.0, 4.14, 17.21], [-10.0, 2.84, 19.21], [0.0, 1.55, 19.21], [-11.99, 0.01, 21.22], [-10.0, 4.12, 21.2], [-9.96, 2.89, 23.25], [-11.98, 1.56, 23.27], [-11.96, 5.35, 24.93], [-9.93, 4.03, 25.29], [-9.24, 1.95, 49.03], [-7.48, 3.65, 48.83], [-4.72, 0.52, 48.9], [-1.75, 3.37, 48.9], [-10.99, 0.24, 48.83], [-9.24, 4.79, 47.27], [-6.13, 1.92, 47.36], [-3.24, 4.79, 47.39], [-0.35, 1.97, 47.36], [-7.84, 0.7, 45.68], [-4.6, 3.26, 45.66], [-1.88, 0.64, 45.66], [-10.64, 3.19, 45.68], [-6.24, 4.79, 44.35], [-0.24, 4.79, 44.35], [-7.86, 3.21, 43.05], [-4.62, 0.68, 43.05], [-1.86, 3.21, 43.05], [-10.62, 0.68, 43.05], [-6.24, 1.95, 41.35], [-9.24, 4.79, 41.39], [-0.24, 1.95, 41.35], [-3.24, 4.79, 41.39], [-7.62, 0.37, 39.87], [-4.87, 3.52, 39.86], [-1.62, 0.37, 39.87], [-10.87, 3.52, 39.86], [-9.23, 1.95, 38.5], [-3.23, 1.95, 38.5], [-7.6, 3.53, 37.14], [-4.86, 0.37, 37.14], [-1.6, 3.53, 37.14], [-10.86, 0.37, 37.14], [-9.24, 4.79, 35.62], [-6.24, 1.95, 35.66], [-3.24, 4.79, 35.62], [-0.24, 1.95, 35.66], [-7.85, 0.68, 33.96], [-4.62, 3.22, 33.96], [-1.85, 0.68, 33.96], [-10.62, 3.22, 33.96], [-6.24, 4.79, 32.65], [-0.24, 4.79, 32.65], [-7.83, 3.29, 31.17], [-4.7, 0.72, 31.27], [-1.93, 3.23, 31.45], [-10.57, 0.61, 31.36], [-6.25, 1.94, 29.5], [-9.31, 4.78, 29.52], [-0.23, 1.98, 29.84], [-3.21, 4.82, 29.77], [-7.97, 0.72, 27.97], [-4.75, 3.55, 28.18], [-1.54, 0.41, 28.23], [-10.91, 3.33, 28.2], [-2.55, 2.46, 27.05]], "relaxed_positions_A": [[-6.0, 2.47, 7.64], [-8.0, 1.45, 6.97], [-8.0, 0.02, 9.09], [-6.0, 4.16, 9.26], [-6.0, 2.83, 11.23], [-8.0, 1.53, 11.18], [-8.0, 0.0, 13.21], [-6.0, 4.14, 13.21], [-6.0, 2.84, 15.21], [-8.0, 1.55, 15.21], [-8.0, 0.0, 17.21], [-6.0, 4.14, 17.21], [-6.0, 2.84, 19.21], [-8.0, 1.55, 19.21], [-8.01, 0.02, 21.23], [-6.02, 4.15, 21.18], [-6.04, 2.89, 23.2], [-8.0, 1.56, 23.27], [-7.96, 5.49, 25.09], [-6.02, 3.95, 25.28], [-2.0, 2.47, 7.64], [-4.0, 1.45, 6.97], [-4.0, 0.02, 9.09], [-2.0, 4.16, 9.26], [-2.0, 2.83, 11.23], [-4.0, 1.53, 11.18], [-4.0, 0.0, 13.21], [-2.0, 4.14, 13.21], [-2.0, 2.84, 15.21], [-4.0, 1.55, 15.21], [-4.0, 0.0, 17.21], [-2.0, 4.14, 17.21], [-2.0, 2.84, 19.21], [-4.0, 1.55, 19.21], [-4.0, 5.68, 21.19], [-1.99, 4.14, 21.2], [-2.0, 2.83, 23.2], [-4.03, 1.58, 23.2], [-4.08, 5.37, 24.81], [-2.03, 4.03, 25.22], [-10.0, 2.47, 7.64], [-0.0, 1.45, 6.97], [-12.0, 0.02, 9.09], [-10.0, 4.16, 9.26], [-10.0, 2.83, 11.23], [-12.0, 1.53, 11.18], [0.0, 0.0, 13.21], [-10.0, 4.14, 13.21], [-10.0, 2.84, 15.21], [0.0, 1.55, 15.21], [0.0, 0.0, 17.21], [-10.0, 4.14, 17.21], [-10.0, 2.84, 19.21], [0.0, 1.55, 19.21], [-11.99, 0.01, 21.22], [-10.0, 4.13, 21.2], [-9.98, 2.9, 23.25], [-11.99, 1.57, 23.26], [-11.94, 5.37, 24.92], [-9.94, 4.01, 25.31], [-9.24, 1.94, 49.04], [-7.48, 3.63, 48.84], [-4.72, 0.5, 48.9], [-1.75, 3.36, 48.91], [-10.99, 0.23, 48.84], [-9.24, 4.78, 47.28], [-6.13, 1.91, 47.37], [-3.23, 4.78, 47.4], [-0.35, 1.95, 47.37], [-7.84, 0.69, 45.68], [-4.6, 3.24, 45.67], [-1.87, 0.63, 45.67], [-10.64, 3.18, 45.69], [-6.24, 4.78, 44.36], [-0.24, 4.78, 44.36], [-7.86, 3.2, 43.06], [-4.62, 0.67, 43.06], [-1.86, 3.2, 43.06], [-10.62, 0.67, 43.06], [-6.24, 1.94, 41.36], [-9.24, 4.78, 41.4], [-0.24, 1.94, 41.36], [-3.24, 4.78, 41.4], [-7.61, 0.36, 39.88], [-4.87, 3.51, 39.87], [-1.61, 0.36, 39.88], [-10.87, 3.51, 39.87], [-9.23, 1.94, 38.51], [-3.23, 1.94, 38.51], [-7.6, 3.52, 37.15], [-4.86, 0.36, 37.15], [-1.6, 3.52, 37.15], [-10.86, 0.36, 37.15], [-9.24, 4.78, 35.62], [-6.24, 1.94, 35.66], [-3.24, 4.78, 35.62], [-0.24, 1.94, 35.66], [-7.85, 0.67, 33.97], [-4.62, 3.2, 33.97], [-1.85, 0.67, 33.97], [-10.62, 3.2, 33.97], [-6.24, 4.78, 32.66], [-0.24, 4.78, 32.66], [-7.84, 3.28, 31.21], [-4.7, 0.72, 31.3], [-1.93, 3.22, 31.47], [-10.57, 0.61, 31.39], [-6.28, 1.93, 29.52], [-9.3, 4.79, 29.54], [-0.22, 1.98, 29.85], [-3.23, 4.8, 29.79], [-7.95, 0.69, 27.99], [-4.73, 3.49, 28.2], [-1.57, 0.42, 28.27], [-10.9, 3.34, 28.21], [-2.5, 2.47, 27.02]], "largest_force_eV_per_A": 0.03}, "notes_on_the_results": {"warnings": ["AgIn₅Se₈'s bare levels, and so the dipole, are those of its partly filled plane, and may be far from a real surface's. So may the line-up, where the crystals hardly bond."]}, "run_times": ["structure search with the learned potential PET-MAD and D3 (116 atoms): 199 s on 16 vCPUs (AMD EPYC).", "r²SCAN+rVV10 potentials and edges of a bulk crystal in our DFT code, 2 runs (4 to 14 atoms): 5 to 7 s each on 16 vCPUs (AMD EPYC).", "HSE06 band edges of a bulk crystal in our DFT code, 2 runs (4 to 14 atoms): 7 to 17 s each on 16 vCPUs (AMD EPYC).", "r²SCAN+rVV10 relaxation of a slab in our DFT code, 5 runs (56 to 116 atoms): 30 to 302 s each on 16 vCPUs (AMD EPYC).", "r²SCAN+rVV10 single point of a slab in our DFT code, 5 runs (56 to 116 atoms): 23 to 127 s each on 16 vCPUs (AMD EPYC, Intel Xeon)."]}